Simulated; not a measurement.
{"film": "amorphous In–Zn oxide (In:Zn = 2:1)", "defect": "an added N₂ molecule", "method": "Plane-wave PAW DFT in our DFT code, at the one k-point (¼, ¼, ¼) and at the film's own fixed lattice. r²SCAN found the structures, with the middle of a smooth cutoff at 330 eV in the searches and then at 540 eV. HSE06, DD-PBE0 and HISS are single points at those structures, at 510 eV. DD-PBE0 has 1/ε∞ = 0.246 of exact exchange, by the film's calculated ε∞, and HISS is a double range-separated hybrid. An even number of electrons was relaxed without spin, and then tested for a lower magnetic state in r²SCAN, but not in the hybrids. \"HSE06, relaxed\" is no single point, but has each structure converged again in HSE06. At each charge DFT relaxed starting structures about the site. Where a first round of those gave a form of the wanted sort, with an even number of electrons, a learned potential proposed more. The lowest form of that sort was taken, which needn't be the lowest in the cell. Where hops were searched, it then settled, step by step, into any lower minimum that it reaches with its charge kept, either over less than 0.2 eV or, if that minimum is no hop away, by a way no higher than its lowest hop. The film wasn't annealed about it. Only whole, neutral N₂ was searched. The first starts lay within about 3.5 Å of the chosen O, and were followed wherever they relaxed to. No dispersion correction was added, which would lower a molecule's energy in the film. Its turning and rattling are treated as harmonic vibrations, which is crude in a wide void. A hop moves the defect by over 1.5 Å, or changes which anions are bonded to each other. It keeps its charge all the way, and in r²SCAN has a barrier back of at least 0.15 eV. Ways on which the charge leaves for a band weren't aimed at, and don't count. A hop may only cross the void that it's in, and leaving that can take several times as much, so the lowest doesn't show how mobile it is. It starts beside its cell's widest void, so the barriers to leaving that are probably higher than those between narrower places. A hop's barrier is r²SCAN's highest saddle over the start, with no zero-point energy or correction for images. Where it has several, those within 0.1 eV of that one were tested too, and some lower ones, as where its prefactor is large. Its rate adds the waiting time over any of them that lengthens the wait by a quarter or more in some method. An untested one may still be the slowest. A rate is along that one way, and counts no time in any minimum but the start. A hop's end may fall further. A single hop may be undone, so these aren't the activation energies of diffusion. Rates are from harmonic transition-state theory with quantum modes and no thermal expansion, times Skodje and Truhlar's tunnelling factor for a parabolic barrier. A prefactor is one saddle's rate divided by exp(−barrier/kT), so it includes the zero-point energy, which the barrier leaves out. Every method's rate has r²SCAN's prefactor, in which any other mode within 15 cm⁻¹ of zero counts as 15. A hop is a site's lowest of its sort in r²SCAN, even where the defect would sooner ionise. A site has no value where none of that sort was converged, and may have none where its search suggests a lower one, so those that have one needn't be typical. Nor has it one in a method in which the hop is shallow, with a filled level at its start or a counted saddle over the conduction edge or within 0.3 eV of it. Of a site's hops that end with the same sort of bonds among anions, only the lowest counts, and none does where a lower way was left unjoined. Two sites that lead to one form and hop count once. Each quantity is over the sites that have it in all the methods shown, if there are at least four, and a method that lacks over a fifth of its sites isn't shown. Any groups are by the metals about the defect's anion at the start.", "film's_making": "The film is modelled by 8 cubic, periodic and stoichiometric cells of 168 atoms, with no surface and no hydrogen of their own. A learned potential cooled each from a melt, at 30 K/ps from 1,900 to 700 K, at no pressure. Most compositions were cooled more slowly, but those like this one then tend to crystallise. r²SCAN relaxed the cells to zero pressure, though a cube keeps a shear stress of about 1 GPa, and aged them: it put a vacancy (neutral, and +2) or a proton at each O, or a hydride beside each metal atom, relaxed, undid that and relaxed again, and kept any form that was over 0.04 eV lower with no O–O or metal–metal bond. A wider search can still find lower ones. A sputtered or ALD film isn't made so, and its structure may differ.", "known_errors": {"hops": "At 14 sites of seven such defects in two compositions, r²SCAN's search was repeated with about twice the starts and paths. Two, of F and Cl in an O's place, found lower starts and hadn't ended. Of the others' 14 lowest barriers, eight stayed within 0.05 eV, and six fell, by 3 to 23%, so a lower hop is often missed. Converged again in cells four times as large, in r²SCAN at the lower cutoff, 13 barriers moved by 0.06 eV (root mean square; 4% of their mean), and one of them by about 20%. Another, which moves 26 atoms, didn't converge there. At the same structures, 94 r²SCAN barriers, none of them O₂'s, differed in VASP by 0.05 eV (root mean square; 4% of their mean), and the oxide ion's by 9%. Against the RPA at the same structures, 131 barriers of F, Cl, N₂ and the oxide ion differed by 8% in r²SCAN, 4% in HSE06, 5% in DD-PBE0 and 14% in HISS (root mean squares, over their mean of 1.3 eV). These defects' prefactors weren't tested, and nor was the harmonic approximation."}, "lab_check": {"hops": "We know of no measured barrier or rate that is surely this defect's, so these values are unchecked."}, "density_g/cm³": 6.48, "sites": "8 in 8 cells, each an O that was chosen beside its cell's widest void", "of_which_are_in_a_lower_form_of_their_cell,_to_which_the_defect_led,_and_needn't_be_typical": 1, "sites_at_which_a_hop_was_found,_by_charge": {"0": 8}, "the barrier of the lowest hop found at charge 0 (N₂ moves to another place), in eV": {"sites": 8, "mean": {"r²SCAN": 1.35, "HSE06": 1.28, "DD-PBE0": 1.28, "HISS": 1.23}, "standard_deviation": {"r²SCAN": 0.49, "HSE06": 0.53, "DD-PBE0": 0.53, "HISS": 0.6}, "least": {"r²SCAN": 0.73, "HSE06": 0.63, "DD-PBE0": 0.63, "HISS": 0.48}, "most": {"r²SCAN": 2.18, "HSE06": 2.08, "DD-PBE0": 2.08, "HISS": 2.27}}, "log10 of the rate per second of the lowest hop found at charge 0 (N₂ moves to another place), at 100 °C": {"sites": 8, "mean": {"r²SCAN": -6.0, "HSE06": -5.1, "DD-PBE0": -5.2, "HISS": -4.5}, "standard_deviation": {"r²SCAN": 7.0, "HSE06": 7.4, "DD-PBE0": 7.4, "HISS": 8.2}}, "log10 of the rate per second of the lowest hop found at charge 0 (N₂ moves to another place), at 250 °C": {"sites": 8, "mean": {"r²SCAN": -0.7, "HSE06": -0.1, "DD-PBE0": -0.2, "HISS": 0.3}, "standard_deviation": {"r²SCAN": 5.1, "HSE06": 5.3, "DD-PBE0": 5.3, "HISS": 5.9}}, "log10 of the rate per second of the lowest hop found at charge 0 (N₂ moves to another place), at 400 °C": {"sites": 8, "mean": {"r²SCAN": 2.2, "HSE06": 2.6, "DD-PBE0": 2.6, "HISS": 3.0}, "standard_deviation": {"r²SCAN": 4.1, "HSE06": 4.2, "DD-PBE0": 4.2, "HISS": 4.6}}}